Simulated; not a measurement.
{"formula": "Mg4As2O", "space_group": "I4/mmm", "property": "orbital make-up of the electronic states", "method": {"name": "r²SCAN, with Löwdin's projections of the states", "program": "our DFT code", "known_error": "In our tests on 61 crystals, our DFT code and VASP agreed within 0.05 eV on a centre and 1 point on a share nine times in ten, but another choice of orbitals often changes a share by 10 to 60% of itself, and typically moves a centre by 0.1 eV, or by 0.3 for an early metal's d and 0.7 for a metal's p."}, "notes": ["Our DFT code projects the states on free atoms' orbitals, made orthogonal by Löwdin's method, and our own script averages over energy, so counts and shares are approximate.", "A shell's centre is the mean energy of the middle 80% of its filled states, over all its element's atoms, and its marks are the means around their 10% and 90% points. Its count includes its share of the bonds, so a formally empty shell has one too.", "What a shell has below the lowest energy that is counted, as in the 2s bands of N, O and F, is left out, so its count can be short.", "Energies are from the valence-band top, and states are counted down to −12 eV, or −17 for As 4s. A shell may have gaps between its marks, so its centre is a mean and needn't be a level. Weight in a distant band can pull a mark far out, and the centre too.", "The shares of the highest filled and the lowest empty state are means over any states that are degenerate with them. Those within 0.3 eV can differ, since a flatter band nearby can outweigh that state.", "The remaining notes are on the crystal's structure and ground state.", "The gap in r²SCAN is typically 20 to 30% too narrow, by our tests."], "caution": "Some of these results are doubtful; see the notes after them.", "structure": {"cell": {"a": 4.089, "c": 13.769}, "sites": [["Mg", "4c", 0, 0.5, 0], ["Mg", "4e", 0, 0, 0.168], ["As", "4e", 0, 0, 0.3602], ["O", "2a", 0, 0, 0]], "relaxed_in": "r²SCAN", "starting_structure": "a guess, made by putting other elements into another crystal's structure, and relaxing or resizing it with learned potentials"}, "values": {"filled_shells": {"As 4s": {"electrons_per_atom": 1.8, "centre_eV": -10.24, "lower_mark_eV": -10.8, "upper_mark_eV": -7.3}, "As 4p": {"electrons_per_atom": 5.0, "centre_eV": -1.96, "lower_mark_eV": -4.3, "upper_mark_eV": -0.5}, "O 2p": {"electrons_per_atom": 5.5, "centre_eV": -5.17, "lower_mark_eV": -5.9, "upper_mark_eV": -2.4}}, "shares_within_0.3_eV_of_the_valence_band_top_percent": {"As 4p": 93, "O 2p": 2, "the rest": 5}, "shares_within_0.3_eV_of_the_conduction_band_bottom_percent": {"As 4p": 7, "As 4s": 3, "the rest": 90}, "shares_of_the_highest_filled_state_percent": {"As 4p": 97, "the rest": 3}, "shares_of_the_lowest_empty_state_percent": {"As 4p": 4, "As 4s": 3, "the rest": 93}}, "ground_state": {"method": "r²SCAN", "program": "our DFT code", "energy_above_hull_meV_per_atom": 88, "magnetic_order": "none"}, "notes_on_the_results": {"notes": ["The rest of the states lies in shells that aren't named, such as most elements' outer s, or in no orbital, as between the atoms. At the conduction-band bottom it is so large that the named shells are a poor description. Most metals' empty p shells aren't projected on, so their neighbours' counts and shares take in part of that weight."]}, "run_times": {"this_property": ["Our DFT code, r²SCAN single point with density of states (7 atoms, 7×7×7 k-mesh, 14×14×14 k-mesh for the density of states): 8 s on 16 vCPUs (AMD EPYC)."]}}